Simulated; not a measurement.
{"series": "Adsorption of pyridine on the H-ended close-packed faces of group IV", "what_changes": "the crystal", "about": "These values are gathered from the members' own records, and the series may have further members that aren't given here. A pair of members is compared in the methods that have both. The methods disagree on it if two put it in opposite orders, each by more than any stated margin, and it's otherwise too close to tell if one is within that margin. Signs are counted likewise. A percentage is null where the mean size is within the margin. Agreement between methods doesn't show that they're right.", "quantities": [{"quantity": "adsorption energy, in eV", "methods_and_checks": ["Plane-wave PAW DFT, with one adsorbate in a periodic slab's cell. A learned potential proposed the poses, r²SCAN+rVV10 relaxed the best, and the other functionals took its lowest structure, which they relaxed again on metals and left as it was elsewhere, so another form may be lower in them. Each value is for the lowest structure found in which the adsorbate stays whole, counted from the clean slab and the free adsorbate, and is negative for binding. A member that reacted in every start, or in effect in its lowest structure, is missing. Reactions weren't searched for and no barrier was calculated, so a member with no remark on a lower product may be only metastable too. Members can also differ in their cell, as each one's coverage shows, and unlike surfaces in their slab's thickness and in how fully they're ended."], "members": [{"member": "diamond(111), with one H on each top C atom", "note": "1.1 per nm²; no bond to the surface; its class is unchecked against measurements", "r²SCAN+rVV10": -0.42, "rev-vdW-DF2": -0.35, "RPBE-D3": -0.38, "HSE06-D3": -0.43, "ωB97M-V": -0.51}, {"member": "4H-SiC(000-1), with one H on each top C atom", "note": "1.0 per nm²; no bond to the surface; its class is unchecked against measurements", "r²SCAN+rVV10": -0.4, "rev-vdW-DF2": -0.38, "RPBE-D3": -0.45, "HSE06-D3": -0.51, "ωB97M-V": -0.49}, {"member": "4H-SiC(0001), with one H on each top Si atom", "note": "1.0 per nm²; no bond to the surface; its class is unchecked against measurements", "r²SCAN+rVV10": -0.35, "rev-vdW-DF2": -0.33, "RPBE-D3": -0.35, "HSE06-D3": -0.46, "ωB97M-V": -0.45}, {"member": "Si(111), with one H on each top Si atom", "note": "0.9 per nm²; no bond to the surface; its class is unchecked against measurements", "r²SCAN+rVV10": -0.3, "rev-vdW-DF2": -0.31, "RPBE-D3": -0.31, "HSE06-D3": -0.4, "ωB97M-V": -0.39}, {"member": "Ge(111), with one H on each top Ge atom", "note": "0.8 per nm²; no bond to the surface; its class is unchecked against measurements", "r²SCAN+rVV10": -0.3, "rev-vdW-DF2": -0.29, "RPBE-D3": -0.31, "HSE06-D3": -0.41, "ωB97M-V": -0.38}], "agreement": {"margin": 0.05, "all methods": {"on_each_member's_sign": {"agree": 5, "disagree": 0}, "on_each_pair's_order": {"agree": 2, "disagree": 0, "too_close_to_tell": 8}}, "rev-vdW-DF2 against r²SCAN+rVV10": {"on_each_member's_sign": {"agree": 5, "disagree": 0}, "on_each_pair's_order": {"agree": 3, "disagree": 0, "too_close_to_tell": 7}, "mean_difference": 0.022, "mean_absolute_difference_as_percent_of_the_mean_size": 7.3, "mean_absolute_difference_in_changes_between_members_as_percent_of_their_mean_size": 50.0}, "RPBE-D3 against r²SCAN+rVV10": {"on_each_member's_sign": {"agree": 5, "disagree": 0}, "on_each_pair's_order": {"agree": 4, "disagree": 0, "too_close_to_tell": 6}, "mean_difference": -0.006, "mean_absolute_difference_as_percent_of_the_mean_size": 6.2, "mean_absolute_difference_in_changes_between_members_as_percent_of_their_mean_size": 55.9}, "HSE06-D3 against r²SCAN+rVV10": {"on_each_member's_sign": {"agree": 5, "disagree": 0}, "on_each_pair's_order": {"agree": 2, "disagree": 0, "too_close_to_tell": 8}, "mean_difference": -0.088, "mean_absolute_difference_as_percent_of_the_mean_size": 24.9, "mean_absolute_difference_in_changes_between_members_as_percent_of_their_mean_size": 61.8}, "ωB97M-V against r²SCAN+rVV10": {"on_each_member's_sign": {"agree": 5, "disagree": 0}, "on_each_pair's_order": {"agree": 5, "disagree": 0, "too_close_to_tell": 5}, "mean_difference": -0.09, "mean_absolute_difference_as_percent_of_the_mean_size": 25.4, "mean_absolute_difference_in_changes_between_members_as_percent_of_their_mean_size": 11.8}}}]}